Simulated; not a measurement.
{"formula": "PtICl3", "space_group": "C2/m", "property": "effective masses", "method": {"name": "r²SCAN+rVV10 without spin–orbit coupling or phonons, as the bare bands' conductivity masses, averaged over each edge's carriers at 300 K", "program": "The DFT code and BoltzTraP2 26.3.1"}, "notes": ["A carrier's mass is the harmonic mean over directions.", "The distance to the next band is the least at one k-point, among the states within 0.1 eV of the edge.", "Spin–orbit coupling on its heavy atoms can change the masses markedly.", "Coordinates of k are in the reciprocal axes of the conventional cell."], "caution": "Some of these results are doubtful; see the notes after them.", "structure": {"cell": {"a": 11.421, "b": 7.482, "c": 7.824, "beta": 131.66}, "sites": [["Pt", "4g", 0, 0.2411, 0], ["I", "4i", 0.2934, 0, 0.8023], ["Cl", "4i", 0.1887, 0, 0.1847], ["Cl", "8j", -0.0012, 0.2465, 0.7011]], "relaxed_in": "r²SCAN+rVV10", "starting_structure": "a guess, made by putting other elements into another crystal's structure, and relaxing or resizing it with learned potentials"}, "values": {"electron_mass_mₑ": 0.6, "electron_masses_by_direction_mₑ": {"along b": 0.39, "at 21° from [101]": 0.77, "at 6° from [10−1]": 0.85}, "electron_density_of_states_mass_mₑ": 0.93, "effective_density_of_conduction_states_at_300_K_per_cm3": 2.3e+19, "conduction_bottom_at": "zone-boundary point k = (0.5, 0.5, 0)", "distance_to_the_next_conduction_band_eV": 0.31, "hole_mass_mₑ": 1.7, "hole_masses_by_direction_mₑ": {"at 5° from c": 0.92, "at 5° from the normal to the bc plane": 2.5, "along b": 3.1}, "hole_density_of_states_mass_mₑ": 1.7, "effective_density_of_valence_states_at_300_K_per_cm3": 5.7e+19, "valence_top_at": "Γ", "distance_to_the_next_valence_band_eV": 0.11}, "ground_state": {"method": "r²SCAN+rVV10", "program": "dft", "energy_above_hull_meV_per_atom": 0, "magnetic_order": "none"}, "notes_on_the_results": {"notes": ["The gap of these bands, 0.55 eV, is well under HSE06's with spin–orbit coupling, 1.36, so their edges may be other states than the real ones, or have other shapes.", "The remaining notes are on the crystal's structure and ground state.", "In our tests on compounds of Rh, Ir, Pd, Pt or Au with oxygen or a halogen, so narrow a gap in r²SCAN+rVV10 was typically 45 to 65% narrower than HSE06's, which may itself be too wide."], "on_the_method": {"known_error": "These bands' gap is far from HSE06's, which our tests don't cover, and a light band's mass can then be off by a factor of two or more."}}, "run_times": {"this_property": ["r²SCAN+rVV10 single point with band energies, 5 runs (10 atoms, 100 k-points): from 7 s to 18 s (both of those: bands at 320 k-points) on 16 vCPUs, summing to 65 s.", "r²SCAN+rVV10 single point with band energies (10 atoms, 100 k-points, bands at 7 k-points): 22 s on 4 vCPUs (Intel Xeon).", "BoltzTraP2, band interpolation and Boltzmann transport (10 atoms, 5 bands, 598 irreducible k-points): 31 s on 4 vCPUs (AMD EPYC).", "Together these used 21 vCPU-minutes."]}}